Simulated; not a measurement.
{"series": "Adsorption of the radicals CH3, NH2, OH and F on bare AlN(10-10)", "what_changes": "the element", "about": "These values are gathered from the members' own records, and the series may have further members that aren't given here. A pair of members is compared in the methods that have both. The methods disagree on it if two put it in opposite orders, each by more than any stated margin, and it's otherwise too close to tell if one is within that margin. Signs are counted likewise. A percentage is null where the mean size is within the margin. Agreement between methods doesn't show that they're right.", "quantities": [{"quantity": "adsorption energy, in eV", "methods_and_checks": ["Plane-wave PAW DFT, with one adsorbate in a periodic slab's cell. A learned potential proposed the poses, r²SCAN+rVV10 relaxed the best, and the other functionals took its lowest structure, which they relaxed again on metals and left as it was elsewhere, so another form may be lower in them. Each value is for the lowest structure found in which the adsorbate stays whole, counted from the clean slab and the free adsorbate, and is negative for binding. A member that reacted in every start, or in effect in its lowest structure, is missing. Reactions weren't searched for and no barrier was calculated, so a member with no remark on a lower product may be only metastable too. Members can also differ in their cell, as each one's coverage shows, and unlike surfaces in their slab's thickness and in how fully they're ended."], "members": [{"member": "NH2", "note": "1.1 per nm²; N bonded to the surface's Al at 1.99 Å; its class is unchecked against measurements", "r²SCAN+rVV10": -2.73, "rev-vdW-DF2": -2.71, "RPBE-D3": -2.55, "HSE06-D3": -2.66, "ωB97M-V": -2.65}, {"member": "OH", "note": "1.1 per nm²; O bonded to the surface's Al at 1.72 Å; its class is unchecked against measurements", "r²SCAN+rVV10": -3.53, "rev-vdW-DF2": -3.44, "RPBE-D3": -3.26, "HSE06-D3": -3.39, "ωB97M-V": -3.39}, {"member": "F", "note": "1.1 per nm²; F bonded to the surface's Al at 1.66 Å; its class is unchecked against measurements", "r²SCAN+rVV10": -4.81, "rev-vdW-DF2": -4.76, "RPBE-D3": -4.51, "HSE06-D3": -4.57, "ωB97M-V": -4.57}], "agreement": {"margin": 0.05, "all methods": {"on_each_member's_sign": {"agree": 3, "disagree": 0}, "on_each_pair's_order": {"agree": 3, "disagree": 0}}, "rev-vdW-DF2 against r²SCAN+rVV10": {"on_each_member's_sign": {"agree": 3, "disagree": 0}, "on_each_pair's_order": {"agree": 3, "disagree": 0}, "mean_difference": 0.0533, "mean_absolute_difference_as_percent_of_the_mean_size": 1.4, "mean_absolute_difference_in_changes_between_members_as_percent_of_their_mean_size": 3.4}, "RPBE-D3 against r²SCAN+rVV10": {"on_each_member's_sign": {"agree": 3, "disagree": 0}, "on_each_pair's_order": {"agree": 3, "disagree": 0}, "mean_difference": 0.25, "mean_absolute_difference_as_percent_of_the_mean_size": 6.8, "mean_absolute_difference_in_changes_between_members_as_percent_of_their_mean_size": 5.8}, "HSE06-D3 against r²SCAN+rVV10": {"on_each_member's_sign": {"agree": 3, "disagree": 0}, "on_each_pair's_order": {"agree": 3, "disagree": 0}, "mean_difference": 0.15, "mean_absolute_difference_as_percent_of_the_mean_size": 4.1, "mean_absolute_difference_in_changes_between_members_as_percent_of_their_mean_size": 8.2}, "ωB97M-V against r²SCAN+rVV10": {"on_each_member's_sign": {"agree": 3, "disagree": 0}, "on_each_pair's_order": {"agree": 3, "disagree": 0}, "mean_difference": 0.153, "mean_absolute_difference_as_percent_of_the_mean_size": 4.2, "mean_absolute_difference_in_changes_between_members_as_percent_of_their_mean_size": 7.7}}}]}